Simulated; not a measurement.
{"formula": "Hf2NiSn", "space_group": "P2_1/m", "property": "plasma frequency and Fermi velocity", "method": {"name": "r²SCAN", "program": "The DFT code and BoltzTraP2 26.3.1", "known_error": "In our tests on 28 metals, its plasma frequencies missed the measured ones by 13% in the median and were mostly too high, most of all in the magnets Fe and FeSn, at 1.7 and 2.6 times the measured."}, "notes": ["BoltzTraP2 interpolated the bands from 981 irreducible k-points. The sums over the Fermi surface are at 300 K, without spin–orbit coupling. The plasma frequency is Drude's, unscreened. All electrons are taken to have one mean free path λ, which isn't calculated. Correlations that make electrons heavier are left out."], "values": {"plasma_frequency_eV": 3.64, "rms_fermi_velocity_1e5_m_per_s": 4.06, "resistivity_times_mean_free_path_1e-16_ohm_m2": 16.0, "lowest_plasma_frequency_eV": 2.64, "highest_plasma_frequency_eV": 4.7, "resistivity_times_mean_free_path_along_best_axis_1e-16_ohm_m2": 10.0, "resistivity_times_mean_free_path_along_worst_axis_1e-16_ohm_m2": 27.8}, "structure": {"cell": {"a": 5.64, "b": 3.702, "c": 7.809, "beta": 107.5}, "sites": [["Hf", "2e", 0.1665, 0.25, 0.4023], ["Hf", "2e", 0.7525, 0.25, 0.947], ["Ni", "2e", 0.1201, 0.25, 0.8], ["Sn", "2e", 0.6164, 0.25, 0.2929]], "relaxed_in": "r²SCAN", "starting_structure": "a guess, made by putting other elements into a known structure and scaling its cell"}, "ground_state": {"method": "r²SCAN", "program": "dft", "energy_above_hull_meV_per_atom": 140, "magnetic_order": "none"}, "notes_on_the_results": {"notes": ["The plasma frequency is 4.70 eV along b, 3.27 at 16° from [101] and 2.64 at 3° from [10−1], with a root mean square of 3.64. On their own k-mesh, these sums have 0.60 states per eV and atom at the Fermi level.", "The resistivity times λ is 10.0 × 10⁻¹⁶ Ω m² along b, 19.3 at 18° from the normal to the bc plane and 27.8 at 18° from c, with a harmonic mean of 16.0."]}, "run_times": {"this_property": ["r²SCAN single point with band energies, 5 runs (8 atoms, 280 k-points): from 13 s (bands at 143 k-points) to 45 s (bands at 981 k-points) on 16 vCPUs (Intel Xeon), summing to 2.4 min.", "BoltzTraP2, band interpolation and Boltzmann transport, 3 runs (8 atoms, 8 bands): from 4 s (143 irreducible k-points) to 6 s (981 irreducible k-points) on 4 vCPUs (Intel Xeon), summing to 14 s.", "Together these used 40 vCPU-minutes."]}}